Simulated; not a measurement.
{"what": "One Ar atom of 25 eV hits Si(111), with one H on each top Si atom, after 7.8 exchanges per nm² of H for F, along the normal, as an ion from a plasma would", "aimed_at": "point 1 of an evenly scattered sequence", "series": "Other records change one of the energy, the projectile, the angle, the aim and the surface.", "method": "Born–Oppenheimer dynamics on r²SCAN forces from plane-wave PAW DFT in VASP, at a cutoff of 400 eV, with the PAW files Si_GW, H_GW, F_GW_new and Ar_GW, one k-point off Γ, Gaussian smearing of 0.08 eV and no dipole correction. Our script moved the atoms by velocity Verlet, with a varying time step. The slab was relaxed in r²SCAN, to forces of 0.04 eV/Å, and starts at rest, with no thermal or zero-point motion. The Ar arrives as a neutral atom with 25 eV far from the surface, and stands for an ion that has been neutralised on its way in. The atoms at the slab's back are on weak springs, with friction and a mass of at least 16 daltons, so that they take up the shock as a deep solid would. Atoms over 4.3 Å to the side of the first contact have a weaker friction, which takes up what would have spread sideways, unless the projectile has touched them or they're off their sites. Spin-polarised states are tried as atoms come loose. They're also tried every 70 steps while a bond is broken. If a trial's state is lower, and the atom or group that gains the moment is loose, that gets the difference back as motion, having been pulled back by too high a state. Otherwise the difference is lost. Whatever comes clear of the slab is taken out of the cell, and its energy is corrected for the rest of its way by calculating it and the slab apart. The run ends 60 fs after the last atom had 1 eV or was on its way out, or at a limit of time or steps. It goes on for up to 510 fs after the hardest collision while a halogen, or a projectile heavier than He, is driven in and most of the energy is potential, since it may then rebound. If a bond has changed, an atom other than H is over 2 Å from its place, or the slab has gained or lost an atom, it's then relaxed with its back held, which is a sudden quench.", "surface": "The slab was cut from the bulk crystal, with 3 bilayers and an H-capped back. The lowest bilayer and its H are held. The modified layer is the lowest of 17,082 structures that a search on learned potentials tried, of which r²SCAN+rVV10 in our DFT code relaxed and ranked the best. It needn't be the form that a plasma leaves. For this impact it was thickened by 3.1 Å of its crystal. The cell is Si₇₂F₉H₉, over 115 Å², and 13.3 Å thick. Here only 27 atoms count as its back, and the rest are free. Before the impact, as judged by distance, 9 of the cell's 9 F atoms are already bonded to the host (as 9 SiF).", "known_errors": "This is one trajectory, and no yield or mean. The first collision changes smoothly with the aim and the energy, but what leaves and what damage stays can change wholly with a shift of a few tenths of an Å, as a real surface's vibrations would bring. The surface is undamaged, where one under a plasma is soon disordered. The electrons stay in their ground state, so an ion's neutralisation energy and any heating of the electrons are left out. Along the part of its path that lies no more than 1 Å outside the slab, Lindhard and Scharff's formula puts the projectile's loss to them at 0.9 eV (4% of its energy), which is only a rough guide for so slow an atom. The usual cells' sizes and frictions were tested with the learned potential NEP89 and a ZBL repulsion, on 780 impacts of Ar at 25 to 75 eV on 13 surfaces, against cells of about 800 to 1,500 atoms, which for the amorphous ones were wider but no deeper. The projectile's fate was the same in 97%, and the energy that it kept differed by a mean 0.4% of the impact's. Where either cell lost an atom off its top, both lost as many in about 70%. The counts of broken bonds differed by 28% of their mean. This sort of impact hasn't been checked against measurements.", "depths": "Depths count down from the host's top, which is the highest atom of its own elements in the slab at rest, outside any loose molecule, and are negative above that. Bonds are judged by distance.", "first_atoms_near_the_line_of_flight_in_r²SCAN": [{"atom": "F", "depth_Å": -1.61, "off_the_line_by_Å": 1.72, "bonded_to": "1 Si", "its_shortest_bond_Å": 1.61, "Bader_charge_e": -0.84}, {"atom": "Si", "depth_Å": 0.0, "off_the_line_by_Å": 1.72, "bonded_to": "3 Si and 1 F", "its_shortest_bond_Å": 1.61, "Bader_charge_e": 0.85}, {"atom": "Si", "depth_Å": 0.75, "off_the_line_by_Å": 0.59, "bonded_to": "4 Si", "its_shortest_bond_Å": 2.34}, {"atom": "Si", "depth_Å": 3.11, "off_the_line_by_Å": 0.59, "bonded_to": "4 Si", "its_shortest_bond_Å": 2.35}], "outcome_in_r²SCAN": "The Ar is reflected, and keeps 1.41 eV (5.6% of its energy). Nothing else leaves within 413 fs. Once relaxed, atoms of the slab that have moved by over 1 Å: 3 Si and 1 F (the deepest began 7.0 Å beneath the host's top), of which 1 took a like atom's place. The furthest move is 4.32 Å. Bonds between its remaining atoms that are broken: 7 Si–Si. New ones: 8 Si–Si (2.30 to 2.75 Å).", "the_trajectory_in_r²SCAN": {"fs": 413, "steps": 163, "the_projectile's_greatest_depth_Å": -0.41, "its_closest_approaches_Å": {"F": 1.96, "Si": 1.61}, "falls_to_a_lower_electronic_state": ["0.06 eV at 137 fs"], "what_came_clear": [{"what": "Ar", "through": "the top", "clear_after_fs": 257, "kinetic_energy_far_away_eV": 1.41, "degrees_from_the_normal": 22, "turned_by_degrees": 158, "cost_of_the_rest_of_its_way_when_taken_out_eV": 0.02}], "greatest_kinetic_energy_of_one_of_the_slab's_atoms_eV": {"Si": {"in_the_trajectory": 7.77, "from_a_head-on_collision_of_two_free_atoms": 24.24}, "F": {"in_the_trajectory": 2.04, "from_a_head-on_collision_of_two_free_atoms": 21.84}}, "where_the_energy_is_at_the_end_eV": {"the_motion_of_all_that_left": 1.41, "the_motion_of_all_that_stayed": 4.3, "potential_energy": 13.36, "taken_up_by_friction": 5.95, "lost_in_changes_of_electronic_state": 0.06, "lost_by_the_total's_error": -0.07}, "some_steps": {"columns": ["fs", "the projectile's depth, Å", "its kinetic energy, eV", "its nearest atom, Å", "the slab's kinetic energy, eV", "the potential energy, eV"], "rows": [[1.2, -4.33, 25.02, "F 3.22", 0.0, -0.02], [7.1, -3.68, 24.93, "F 2.69", 0.0, 0.07], [13.0, -3.03, 24.24, "F 2.25", 0.02, 0.73], [19.1, -2.38, 22.25, "F 1.98", 0.34, 2.42], [25.5, -1.74, 20.02, "F 2.06", 1.62, 3.36], [32.4, -1.11, 15.55, "Si 1.93", 2.73, 6.71], [39.3, -0.63, 5.21, "Si 1.61", 5.83, 14.05], [45.3, -0.45, 0.67, "Si 1.81", 10.71, 13.58], [109.6, -1.46, 1.34, "F 2.84", 5.88, 17.67], [157.6, -2.55, 1.37, "F 2.90", 6.7, 16.0], [205.6, -3.67, 1.39, "F 3.00", 6.91, 14.63], [253.6, -4.83, 1.43, "F 3.59", 6.0, 14.61], [295.6, null, null, null, 5.69, 14.07], [379.6, null, null, null, 5.68, 12.51]]}}, "the_hardest_collision": {"about": "The step with the greatest force on the projectile, before anything had left. Its potential energy counts from the slab at rest and the projectile far away, and is a single point in each method on r²SCAN's structures. ", "fs": 39.3, "depth_Å": -0.63, "nearest_atom": "Si", "distance_Å": 1.61, "r²SCAN_force_eV_per_Å": 30.3, "the_projectile's_kinetic_energy_eV": 5.21, "potential_energy_eV": {"r²SCAN": 14.05, "r²SCAN+rVV10": 13.86, "PBEsol": 13.15, "RPBE": 14.43}, "the_methods'_spread": "1.28 eV, which is 5% of the impact's energy"}, "afterwards": {"about": "The slab was relaxed in r²SCAN to forces of 0.05 eV/Å, which can leave a few tenths of an eV of strain. The lasting energy is that of this slab, and of each atom or group that was taken out, relaxed and at rest, over the untouched slab's and the free projectile's. The other methods' are single points on r²SCAN's structures. One k-point couples the damage to its periodic images, so each method's value includes +0.27 eV, by which a shifted 2×2 mesh changes r²SCAN's on the same structures.", "lasting_energy_eV (negative is downhill)": {"r²SCAN": 7.64, "r²SCAN+rVV10": 7.54, "PBEsol": 6.32, "RPBE": 6.9}, "methods_on_its_sign": "they agree", "starting_places_with_no_like_atom_within_1_Å": "2 Si and 1 F", "the_furthest_moves_of_over_1_Å": ["Si from 0.28 -0.52 -3.11 to 1.08 -0.83 -7.34", "Si from 0.29 -0.52 -0.75 to 0.55 -0.62 -2.85", "F from 2.21 -1.63 1.61 to 1.21 -0.90 0.64", "Si from 2.21 -1.63 -7.03 to 2.31 -2.93 -7.33"]}, "starting_structure": {"about": "36 atoms at and beneath the first contact, relaxed in r²SCAN. All places are in Cartesian Å, with x and y from the aim, and z from the host's top. The line of flight crosses x = y = 0 at z = 3.60.", "cell": [[-5.766, 9.986, 0.0], [-5.766, -9.986, 0.0], [0.0, 0.0, 27.3]], "r²SCAN_gap_on_these_k-points_eV": 1.63, "atoms": ["F 0.28 1.70 1.61", "F -1.64 -1.63 1.61", "F 2.21 -1.63 1.61", "F -3.56 1.70 1.61", "F 4.13 1.70 1.61", "F 0.29 -4.96 1.61", "F -1.64 5.03 1.61", "F 2.21 5.03 1.61", "F -5.48 -1.63 1.61", "Si -1.64 -1.63 0.00", "Si -1.64 5.03 0.00", "Si 0.29 1.70 0.00", "Si 2.21 -1.63 0.00", "Si -3.56 1.70 0.00", "Si 4.13 1.70 0.00", "Si 0.28 -4.96 0.00", "Si 2.21 5.03 0.00", "Si -5.48 -1.63 0.00", "Si 0.29 -0.52 -0.75", "Si -1.64 2.81 -0.75", "Si 2.21 2.81 -0.75", "Si -3.56 -0.52 -0.75", "Si 4.13 -0.52 -0.75", "Si -1.64 -3.85 -0.75", "Si 2.21 -3.85 -0.75", "Si 0.28 -0.52 -3.11", "Si -1.64 2.81 -3.11", "Si 2.21 2.81 -3.11", "Si -3.56 -0.52 -3.11", "Si 4.13 -0.52 -3.11", "Si -1.64 -3.85 -3.11", "Si 2.21 -3.85 -3.11", "Si -1.64 0.59 -3.89", "Si 2.21 0.59 -3.89", "Si 0.28 -2.74 -3.89", "Si 0.28 3.92 -3.89"]}, "run_times": ["r²SCAN relaxation in VASP (90 atoms): 584 s on 32 vCPUs (Intel Xeon).", "single points of a free atom or molecule in VASP, in several spin states (r²SCAN) (1 atoms): 32 s on 16 vCPUs (AMD EPYC).", "a leg of a r²SCAN trajectory in VASP, 2 runs (91 atoms): 1,403 to 7,222 s each on 32 vCPUs (AMD EPYC).", "r²SCAN relaxation in VASP, after an impact (90 atoms): 1,152 s on 32 vCPUs (AMD EPYC).", "single points in VASP (r²SCAN, r²SCAN+rVV10, PBEsol, RPBE), 3 runs (90 to 91 atoms): 110 to 189 s each on 32 vCPUs (AMD EPYC, Intel Xeon).", "single points of a free atom or molecule in VASP, in several spin states (r²SCAN, r²SCAN+rVV10, PBEsol, RPBE) (1 atoms): 54 s on 16 vCPUs (AMD EPYC).", "single point in VASP (r²SCAN), 2 runs (90 atoms): 133 to 148 s each on 32 vCPUs (AMD EPYC, Intel Xeon).", "r²SCAN single point in VASP, with Bader's charges by critic2 (90 atoms): 130 s on 32 vCPUs (AMD EPYC)."]}